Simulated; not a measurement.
{"what": "One Ar atom of 25 eV hits a rearranged form of amorphous Al₂O₃ with F, along the normal, as an ion from a plasma would", "aimed_at": "point 1 of an evenly scattered sequence", "series": "Other records change one of the energy, the projectile, the angle, the aim and the surface.", "method": "Born–Oppenheimer dynamics on r²SCAN forces from plane-wave PAW DFT in VASP, at a cutoff of 400 eV, with the PAW files Al_GW, O_GW_new, H_GW, F_GW_new and Ar_GW, the Γ point, Gaussian smearing of 0.08 eV and no dipole correction. Our script moved the atoms by velocity Verlet, with a varying time step. The slab was relaxed in r²SCAN, to forces of 0.04 eV/Å, and starts at rest, with no thermal or zero-point motion. The Ar arrives as a neutral atom with 25 eV far from the surface, and stands for an ion that has been neutralised on its way in. The atoms at the slab's back are on weak springs, with friction and a mass of at least 16 daltons, so that they take up the shock as a deep solid would. Atoms over 6.0 Å to the side of the first contact have a weaker friction, which takes up what would have spread sideways, unless the projectile has touched them or they're off their sites. Spin-polarised states are tried as atoms come loose. They're also tried every 70 steps while a bond is broken. If a trial's state is lower, and the atom or group that gains the moment is loose, that gets the difference back as motion, having been pulled back by too high a state. Otherwise the difference is lost. Whatever comes clear of the slab is taken out of the cell, and its energy is corrected for the rest of its way by calculating it and the slab apart. The run ends 60 fs after the last atom had 1 eV or was on its way out, or at a limit of time or steps. It goes on for up to 510 fs after the hardest collision while a halogen, or a projectile heavier than He, is driven in and most of the energy is potential, since it may then rebound. If a bond has changed, an atom other than H is over 2 Å from its place, or the slab has gained or lost an atom, it's then relaxed with its back held, which is a sudden quench.", "surface": "The slab was cut from a glass that the learned potential PET-MAD-S 1.6 quenched from the melt, and that r²SCAN+rVV10 relaxed to zero stress. Its lower part is held, and carries three split water molecules. That potential placed the water, and annealed the slab, and r²SCAN+rVV10 then chose among several forms. The top's F atoms took the places of the hydroxyls from four split water molecules. This is one patch of 1.1 nm² of one glass, whose sites differ from each other and from other patches'. All that, and any count in its name, describes the surface as it was first made. A further search with nothing added, on learned potentials and then in DFT, found a rearranged form, which is the start here. Its energy against the first, in eV a cell, is -1.16 in r²SCAN+rVV10, -1.45 in RPBE and -1.20 in rev-vdW-DF2. Back bonds broken: 5 Al–O and 3 Al–F. New ones: 3 Al–F and 3 Al–O. Some F has gone into the slab, down to 3.6 Å under its top cation. A real surface needn't have this form. For this impact it was repeated sideways, to 2 times the area. The cell is Al₇₂O₁₀₆F₁₆H₁₂, over 222 Å², and 11.4 Å thick. Here only 60 atoms count as its back, and the rest are free.", "known_errors": "This is one trajectory, and no yield or mean. The first collision changes smoothly with the aim and the energy, but what leaves and what damage stays can change wholly with a shift of a few tenths of an Å, as a real surface's vibrations would bring. The surface is undamaged, where one under a plasma is soon disordered. The electrons stay in their ground state, so an ion's neutralisation energy and any heating of the electrons are left out. Along the part of its path that lies no more than 1 Å outside the slab, Lindhard and Scharff's formula puts the projectile's loss to them at 1.8 eV (7% of its energy), which is only a rough guide for so slow an atom, and ignores the slab's gap, which should lessen it. The usual cells' sizes and frictions were tested with the learned potential NEP89 and a ZBL repulsion, on 780 impacts of Ar at 25 to 75 eV on 13 surfaces, against cells of about 800 to 1,500 atoms, which for the amorphous ones were wider but no deeper. The projectile's fate was the same in 97%, and the energy that it kept differed by a mean 0.4% of the impact's. Where either cell lost an atom off its top, both lost as many in about 70%. The counts of broken bonds differed by 28% of their mean. This sort of impact hasn't been checked against measurements.", "depths": "Depths count down from the host's top, which is the highest atom of its own elements in the slab at rest, outside any loose molecule, and are negative above that. Bonds are judged by distance.", "first_atoms_near_the_line_of_flight_in_r²SCAN": [{"atom": "F", "depth_Å": -0.71, "off_the_line_by_Å": 1.32, "bonded_to": "1 Al", "its_shortest_bond_Å": 1.65, "Bader_charge_e": -0.85}, {"atom": "Al", "depth_Å": 0.52, "off_the_line_by_Å": 1.45, "bonded_to": "3 O and 1 F", "its_shortest_bond_Å": 1.65, "Bader_charge_e": 2.49}, {"atom": "O", "depth_Å": 1.28, "off_the_line_by_Å": 0.58, "bonded_to": "3 Al", "its_shortest_bond_Å": 1.79, "Bader_charge_e": -1.66}, {"atom": "Al", "depth_Å": 2.06, "off_the_line_by_Å": 1.29, "bonded_to": "4 O", "its_shortest_bond_Å": 1.77, "Bader_charge_e": 2.49}], "outcome_in_r²SCAN": "The Ar is reflected, and keeps 3.77 eV (15.1% of its energy). Nothing else leaves within 227 fs. No bond is left broken or new.", "the_trajectory_in_r²SCAN": {"fs": 227, "steps": 101, "the_projectile's_greatest_depth_Å": 0.44, "its_closest_approaches_Å": {"Al": 2.13, "F": 1.79, "O": 1.81}, "what_came_clear": [{"what": "Ar", "through": "the top", "clear_after_fs": 164, "kinetic_energy_far_away_eV": 3.77, "degrees_from_the_normal": 29, "turned_by_degrees": 151, "cost_of_the_rest_of_its_way_when_taken_out_eV": 0.03}], "greatest_kinetic_energy_of_one_of_the_slab's_atoms_eV": {"Al": {"in_the_trajectory": 1.17, "from_a_head-on_collision_of_two_free_atoms": 24.06}, "O": {"in_the_trajectory": 5.43, "from_a_head-on_collision_of_two_free_atoms": 20.42}, "F": {"in_the_trajectory": 5.62, "from_a_head-on_collision_of_two_free_atoms": 21.84}}, "where_the_energy_is_at_the_end_eV": {"the_motion_of_all_that_left": 3.77, "the_motion_of_all_that_stayed": 7.41, "potential_energy": 7.8, "taken_up_by_friction": 6.07, "lost_by_the_total's_error": -0.06}, "some_steps": {"columns": ["fs", "the projectile's depth, Å", "its kinetic energy, eV", "its nearest atom, Å", "the slab's kinetic energy, eV", "the potential energy, eV"], "rows": [[1.2, -3.64, 25.02, "F 3.22", 0.0, -0.02], [7.1, -2.99, 24.9, "F 2.64", 0.0, 0.1], [13.0, -2.35, 23.86, "F 2.13", 0.04, 1.09], [19.0, -1.72, 20.26, "F 1.81", 0.93, 3.8], [25.5, -1.13, 17.21, "F 1.95", 4.48, 3.28], [32.5, -0.56, 13.68, "O 1.94", 6.14, 5.14], [37.0, -0.26, 9.52, "O 1.81", 7.49, 7.98], [42.1, -0.02, 6.24, "O 1.95", 9.94, 8.78], [72.7, 0.44, 2.41, "O 2.27", 7.79, 14.75], [108.1, -0.23, 3.23, "O 2.38", 8.32, 12.54], [122.8, -0.72, 3.6, "O 2.69", 9.03, 10.95], [153.3, -1.85, 3.82, "O 3.63", 9.93, 8.79], [194.5, null, null, null, 7.08, 9.47]]}}, "the_hardest_collision": {"about": "The step with the greatest force on the projectile, before anything had left. Its potential energy counts from the slab at rest and the projectile far away, and is a single point in each method on r²SCAN's structures.", "fs": 37.0, "depth_Å": -0.26, "nearest_atom": "O", "distance_Å": 1.81, "r²SCAN_force_eV_per_Å": 17.6, "the_projectile's_kinetic_energy_eV": 9.52, "potential_energy_eV": {"r²SCAN": 7.97, "r²SCAN+rVV10": 7.78, "PBEsol": 7.49, "RPBE": 8.49, "HSE06": 8.08}, "the_methods'_spread": "1.00 eV, which is 4% of the impact's energy"}, "starting_structure": {"about": "36 atoms at and beneath the first contact, relaxed in r²SCAN. All places are in Cartesian Å, with x and y from the aim, and z from the host's top. The line of flight crosses x = y = 0 at z = 3.35.", "cell": [[10.29, 10.699, 0.0], [-10.437, 10.699, 0.0], [0.0, 0.0, 25.4]], "r²SCAN_gap_on_these_k-points_eV": 4.71, "atoms": ["F 2.78 3.52 1.32", "F -2.03 4.03 1.28", "F 1.31 0.20 0.71", "O 0.20 2.82 0.00", "Al 1.85 3.52 -0.03", "F 1.88 -3.05 -0.18", "Al -1.27 3.82 -0.18", "Al 0.83 1.19 -0.52", "O -0.89 -5.21 -0.84", "O -3.38 0.00 -0.87", "F 4.48 -1.76 -0.88", "Al 0.64 -4.19 -0.97", "O 2.32 2.09 -1.09", "O -3.52 -3.07 -1.13", "O -0.54 -2.79 -1.28", "O -2.20 2.72 -1.27", "O -0.52 0.25 -1.28", "Al -4.17 -1.42 -1.35", "Al -2.14 0.96 -1.58", "Al -1.95 -3.92 -1.60", "Al 2.96 -2.70 -1.61", "O 1.78 -1.16 -2.01", "Al 0.00 -1.29 -2.06", "Al 3.75 2.17 -2.23", "O 4.21 0.45 -2.45", "O 1.64 -3.84 -2.53", "F 1.19 4.17 -2.94", "O -4.27 -1.19 -3.12", "Al 3.00 -0.57 -3.15", "O 3.62 -2.26 -3.32", "O -2.57 0.87 -3.34", "O 0.15 1.45 -3.55", "O -0.71 -1.29 -3.73", "O 2.84 2.32 -3.78", "Al 1.13 2.76 -3.98", "Al -1.06 0.47 -4.27"]}, "run_times": ["r²SCAN relaxation in VASP (206 atoms): 4,001 s on 32 vCPUs (AMD EPYC).", "single points of a free atom or molecule in VASP, in several spin states (r²SCAN) (1 atoms): 32 s on 16 vCPUs (AMD EPYC).", "a leg of a r²SCAN trajectory in VASP, 2 runs (207 atoms): 6,557 to 7,367 s each on 32 vCPUs (AMD EPYC, Intel Xeon).", "single points in VASP (r²SCAN, r²SCAN+rVV10, PBEsol, RPBE), 2 runs (206 to 207 atoms): 693 to 704 s each on 32 vCPUs (AMD EPYC, Intel Xeon).", "single points of a free atom or molecule in VASP, in several spin states (r²SCAN, r²SCAN+rVV10, PBEsol, RPBE) (1 atoms): 54 s on 16 vCPUs (AMD EPYC).", "r²SCAN single point in VASP, with Bader's charges by critic2 (206 atoms): 301 s on 32 vCPUs (AMD EPYC).", "single points in VASP (r²SCAN, HSE06), 2 runs (206 to 207 atoms): 1,937 to 2,192 s each on 32 vCPUs (AMD EPYC).", "single points of a free atom or molecule in VASP, in several spin states (r²SCAN, HSE06) (1 atoms): 52 s on 16 vCPUs (AMD EPYC)."]}